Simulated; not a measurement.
{"formula": "Ba5Si3F", "space_group": "I4/mcm", "property": "plasma frequency and Fermi velocity", "method": {"name": "r²SCAN", "program": "The DFT code and BoltzTraP2 26.3.1", "known_error": "In our tests on 28 metals, its plasma frequencies missed the measured ones by 13% in the median and were mostly too high, most of all in the magnets Fe and FeSn, at 1.7 and 2.6 times the measured."}, "notes": ["BoltzTraP2 interpolated the bands from 100 irreducible k-points. The sums over the Fermi surface are at 300 K, without spin–orbit coupling. The plasma frequency is Drude's, unscreened. All electrons are taken to have one mean free path λ, which isn't calculated. Correlations that make electrons heavier are left out."], "values": {"plasma_frequency_eV": 1.68, "rms_fermi_velocity_1e5_m_per_s": 2.3, "resistivity_times_mean_free_path_1e-16_ohm_m2": 47.4, "lowest_plasma_frequency_eV": 0.71, "highest_plasma_frequency_eV": 2.0, "resistivity_times_mean_free_path_along_best_axis_1e-16_ohm_m2": 36.3, "resistivity_times_mean_free_path_along_worst_axis_1e-16_ohm_m2": 122}, "structure": {"cell": {"a": 8.478, "c": 16.565}, "sites": [["Ba", "4c", 0, 0, 0], ["Ba", "16l", 0.1719, 0.6719, 0.1498], ["Si", "4a", 0, 0, 0.25], ["Si", "8h", 0.4004, 0.9004, 0], ["F", "4b", 0, 0.5, 0.25]], "relaxed_in": "r²SCAN", "starting_structure": "a guess, made by putting other elements into a known structure and scaling its cell"}, "ground_state": {"method": "r²SCAN", "program": "dft", "energy_above_hull_meV_per_atom": 19, "magnetic_order": "none"}, "notes_on_the_results": {"notes": ["The plasma frequency is 2.00 eV in the ab plane and 0.71 along c, with a root mean square of 1.68. On their own k-mesh, these sums have 0.68 states per eV and atom at the Fermi level.", "The resistivity times λ is 36.3 × 10⁻¹⁶ Ω m² in the ab plane and 122 along c, with a harmonic mean of 47.4."]}, "run_times": {"this_property": ["r²SCAN single point with band energies, 5 runs (18 atoms, 75 k-points): from 11 s (bands at 20 k-points) to 47 s (bands at 320 k-points) on 16 vCPUs (AMD EPYC), summing to 2.3 min.", "BoltzTraP2, band interpolation and Boltzmann transport, 3 runs (18 atoms, 6 bands): from 3 s (20 irreducible k-points) to 3 s (100 irreducible k-points) on 4 vCPUs (AMD EPYC), summing to 9 s.", "Together these used 37 vCPU-minutes."]}}